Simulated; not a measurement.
{"formula": "Y2(SeO4)3", "space_group": "R-3c", "property": "Bader charges", "method": {"name": "r²SCAN, with Bader's analysis of the density", "program": "our DFT code", "known_error": "In our tests on over 100 crystals, our DFT code's and VASP's mean charges of an element differed by 0.01 e in the median, and by about 0.3 e at most, in perchlorates, where our DFT code's match a calculation with all the electrons."}, "notes": ["A Bader charge is not an oxidation state: in a salt it's usually smaller, and in an alloy it also counts how the atoms share the space.", "Our own script averages the atoms' charges, and gives any maximum of the density on a bond between two like atoms of a non-metal or metalloid to those atoms.", "The remaining notes are on the crystal's structure and ground state.", "The gap in r²SCAN is typically 20 to 30% too narrow, by our tests."], "structure": {"cell": {"a": 9.534, "c": 25.081}, "sites": [["Y", "12c", 0, 0, 0.1453], ["Se", "18e", 0.2834, 0, 0.25], ["O", "36f", 0.0415, 0.2068, 0.1981], ["O", "36f", 0.0302, 0.2062, 0.9046]], "relaxed_in": "r²SCAN", "starting_structure": "a guess, made by putting other elements into another crystal's structure, and relaxing or resizing it with learned potentials"}, "values": {"mean_charges_e": {"Y": 2.39, "Se": 3.11, "O": -1.18}, "mean_basin_volumes_Å3": {"Y": 12.7, "Se": 8.3, "O": 18.6}}, "ground_state": {"method": "r²SCAN", "program": "our DFT code", "energy_above_hull_meV_per_atom": 0, "magnetic_order": "none"}, "notes_on_the_results": {"notes": ["The basins leave out 17% of the cell, where the density is under 0.001 electrons per bohr³."]}, "run_times": {"this_property": ["Our DFT code, r²SCAN single point with Bader charges (34 atoms, 4×4×4 k-mesh): 17 s on 16 vCPUs (AMD EPYC)."]}}